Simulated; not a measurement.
{"film": "amorphous InGaZnO₄ of low density (5.53 g/cm³)", "defect": "an added N₂ molecule", "series": "N₂ molecules in amorphous InGaZnO₄ of low density (5.53 g/cm³), from site to site", "method": "Plane-wave PAW DFT in our DFT code, at the one k-point (¼, ¼, ¼) and at the film's own fixed lattice. r²SCAN found the structures, with the middle of a smooth cutoff at 330 eV in the searches and then at 540 eV. HSE06, DD-PBE0 and HISS are single points at those structures, at 510 eV. DD-PBE0 has 1/ε∞ = 0.292 of exact exchange, by the film's calculated ε∞, and HISS is a double range-separated hybrid. An even number of electrons was relaxed without spin, and then tested for a lower magnetic state in r²SCAN, but not in the hybrids. \"HSE06, relaxed\" is no single point, but has each structure converged again in HSE06. At each charge DFT relaxed starting structures about the site. Where a first round of those gave a form of the wanted sort, with an even number of electrons, a learned potential proposed more. The lowest form of that sort was taken, which needn't be the lowest in the cell. Where hops were searched, it then settled, step by step, into any lower minimum that it reaches with its charge kept, either over less than 0.2 eV or, if that minimum is no hop away, by a way no higher than its lowest hop. The film wasn't annealed about it. Only whole, neutral N₂ was searched. The first starts lay within about 3.5 Å of the chosen O, and were followed wherever they relaxed to. No dispersion correction was added, which would lower a molecule's energy in the film. Its turning and rattling are treated as harmonic vibrations, which is crude in a wide void. A hop moves the defect by over 1.5 Å, or changes which anions are bonded to each other. It keeps its charge all the way, and in r²SCAN has a barrier back of at least 0.15 eV. Ways on which the charge leaves for a band weren't aimed at, and don't count. A hop may only cross the void that it's in, and leaving that can take several times as much, so the lowest doesn't show how mobile it is. It starts beside its cell's widest void, so the barriers to leaving that are probably higher than those between narrower places. A hop's barrier is r²SCAN's highest saddle over the start, with no zero-point energy or correction for images. Where it has several, those within 0.1 eV of that one were tested too, and some lower ones, as where its prefactor is large. Its rate adds the waiting time over any of them that lengthens the wait by a quarter or more in some method. An untested one may still be the slowest. A rate is along that one way, and counts no time in any minimum but the start. A hop's end may fall further. A single hop may be undone, so these aren't the activation energies of diffusion. Climbing-image nudged elastic bands (NEBs) ran towards the likeliest neighbouring minima. A saddle was sought at each hump, and any that converged was relaxed down both sides, until saddles, or NEBs with no hump, joined the two ends, or a few rounds had run. The lowest hops found are given, with each sort of end in turn. Rates are from harmonic transition-state theory with quantum modes and no thermal expansion, times Skodje and Truhlar's tunnelling factor for a parabolic barrier. A prefactor is one saddle's rate divided by exp(−barrier/kT), so it includes the zero-point energy, which the barrier leaves out. Every method's rate has r²SCAN's prefactor, in which any other mode within 15 cm⁻¹ of zero counts as 15. The modes are the whole cell's, at the lower cutoff. Structures and charges are r²SCAN's. A way that was still unjoined after a few rounds of NEBs was dropped, unless those put it under every joined hop, in which case more were run. In, Ga and Zn count as bonded to O, F or N within 2.65, 2.35 and 2.5 Å, and to Cl within 0.35 more. Two anions are bonded within 2.1 Å, or 2.3 with Cl. A metal's count of O leaves out an added O₂. Its bond to O is broken or made if it passes that length by 0.15 Å on both sides.", "film's_making": "The film is modelled by 8 cubic, periodic and stoichiometric cells of 168 atoms, with no surface and no hydrogen of their own. A learned potential cooled each from a melt, at 10 K/ps from 1,900 to 700 K, in a swollen box that it then released, which left it less dense, with wider voids. r²SCAN relaxed the cells to zero pressure, though a cube keeps a shear stress of about 1 GPa, and aged them: it put a vacancy (neutral, and +2) or a proton at each O, or a hydride beside each metal atom, relaxed, undid that and relaxed again, and kept any form that was over 0.04 eV lower with no O–O or metal–metal bond. A wider search can still find lower ones. A sputtered or ALD film isn't made so, and its structure may differ.", "known_errors": "At 14 sites of seven such defects in two compositions, r²SCAN's search was repeated with about twice the starts and paths. Two, of F and Cl in an O's place, found lower starts and hadn't ended. Of the others' 14 lowest barriers, eight stayed within 0.05 eV, and six fell, by 3 to 23%, so a lower hop is often missed. Converged again in cells four times as large, in r²SCAN at the lower cutoff, 13 barriers moved by 0.06 eV (root mean square; 4% of their mean), and one of them by about 20%. Another, which moves 26 atoms, didn't converge there. At the same structures, 94 r²SCAN barriers, none of them O₂'s, differed in VASP by 0.05 eV (root mean square; 4% of their mean), and the oxide ion's by 9%. Against the RPA at the same structures, 131 barriers of F, Cl, N₂ and the oxide ion differed by 8% in r²SCAN, 4% in HSE06, 5% in DD-PBE0 and 14% in HISS (root mean squares, over their mean of 1.3 eV). These defects' prefactors weren't tested, and nor was the harmonic approximation.", "lab_check": "We know of no measured barrier or rate that is surely this defect's, so these values are unchecked.", "cell": {"atoms": "In24 Ga24 Zn24 O96", "side_Å": 13.14, "film's_density_g/cm³": 5.53}, "site": "cell 7, site 113, an O that was chosen beside its cell's widest void", "charges": [{"charge": "0", "start": {"it_is": "an N₂ molecule", "bonds": ["N–N at 1.094 Å"], "its_anions": [{"atom": "N", "its_metals_(and_how_many_O_each_has)": "none", "Bader_charge_e": -0.04}, {"atom": "N", "its_metals_(and_how_many_O_each_has)": "none", "Bader_charge_e": -0.02}]}, "search": "24 relaxations at neighbouring places, 19 NEBs and 19 saddles, some of which may be the same", "hops": [{"hop": "N₂ moves to another place", "its_move_Å": 4.72, "saddles_on_the_way": 5, "film's_change": {"furthest_move": "N by 5.48 Å", "move_over_0.5_Å": "2 N, 11 O, 1 Ga and 1 Zn", "bonds_broken": "1 In–O, 3 Ga–O and 2 Zn–O", "bonds_made": "3 In–O, 2 Ga–O and 2 Zn–O"}, "saddle": {"its_unstable_mode_moves_most": "N", "bonds": ["N–N at 1.102 Å"], "its_anions": [{"atom": "N", "its_metals_(and_how_many_O_each_has)": "In at 2.34 Å (4 O)", "Bader_charge_e": -0.1}, {"atom": "N", "its_metals_(and_how_many_O_each_has)": "Zn at 2.34 Å (4 O)", "Bader_charge_e": 0.02}], "atoms_within_3.5_Å_of_the_moving_N_xyz": "N 0.00 0.00 0.00; N -1.06 0.27 -0.14; Zn -0.51 -1.83 1.37; O 1.33 1.42 -1.62; O 0.29 -1.53 -2.33; Ga 1.65 -0.19 -2.30; O 1.10 -2.59 0.43; In -1.82 2.21 0.93; O -1.84 -2.48 0.10; Ga -0.15 2.20 -2.27; O -1.23 0.85 -2.94; O -1.65 1.09 2.65; O 1.07 1.47 2.79; Ga 0.65 -3.09 -1.34; O -0.96 3.22 -0.87", "imaginary_wavenumber_cm⁻¹": 67}, "end": {"it_is": "an N₂ molecule", "bonds": ["N–N at 1.095 Å"], "its_anions": [{"atom": "N", "its_metals_(and_how_many_O_each_has)": "In at 2.36 Å (4 O)", "Bader_charge_e": -0.13}, {"atom": "N", "its_metals_(and_how_many_O_each_has)": "none", "Bader_charge_e": 0.06}]}, "end_over_the_start_eV": {"r²SCAN": 2.06, "HSE06": 2.31, "DD-PBE0": 2.36, "HISS": 2.51}, "barrier_eV": {"r²SCAN": 2.31, "HSE06": 2.58, "DD-PBE0": 2.63, "HISS": 2.78, "HSE06, relaxed": 2.59}, "barrier's_range_across_methods": {"eV": 0.46, "percent_of_their_mean": 18}, "zero-point_change_eV": -0.04, "other_saddles_that_slow_it": [{"over_r²SCAN's_highest_eV": {"r²SCAN": -0.04, "HSE06": -0.13, "DD-PBE0": -0.16, "HISS": -0.24}, "imaginary_wavenumber_cm⁻¹": 75, "zero-point_change_eV": -0.01, "prefactor_THz": {"100 °C": 2.6, "250 °C": 2.6, "400 °C": 2.6}}], "rates": {"100 °C": {"prefactor_THz": 19.0, "log10_of_the_rate_per_second": {"r²SCAN": -18.4, "HSE06": -21.6, "DD-PBE0": -22.3, "HISS": -24.2, "HSE06, relaxed": -21.8}, "range_in_decades": 5.8}, "250 °C": {"prefactor_THz": 15.0, "log10_of_the_rate_per_second": {"r²SCAN": -9.6, "HSE06": -11.8, "DD-PBE0": -12.2, "HISS": -13.6, "HSE06, relaxed": -11.9}, "range_in_decades": 4.0}, "400 °C": {"prefactor_THz": 14.0, "log10_of_the_rate_per_second": {"r²SCAN": -4.7, "HSE06": -6.4, "DD-PBE0": -6.7, "HISS": -7.7, "HSE06, relaxed": -6.5}, "range_in_decades": 2.9}}, "notes": ["At the end, relaxing in HSE06 led to another structure, with a move of 1.2 Å, so that has no value.", "Its rates count the other saddle given too, while the barrier and the prefactor beside them are those of r²SCAN's highest alone. A height over it is from single points at both saddles, as the search left them, with spin tested only at a narrow gap. Relaxed HSE06 takes HSE06's.", "Much of the cell rearranges on the way, so its barrier and prefactor may depend strongly on the cell's size."]}], "barriers_of_the_other_hops_that_were_found,_in_r²SCAN_at_the_lower_cutoff_eV": [2.73, 2.76, 3.03, 3.09], "notes": ["It also shifts to and from a neighbouring place, over less than 0.2 eV and with too low a barrier back to count as a hop."]}], "note_on_the_runs": "A run of rough relaxations has up to four, with the time of all and the steps of the longest.", "run_times": ["rough r²SCAN relaxations of a search, in our DFT code, 6 runs (170 atoms): 463 to 1,393 s each on 4 vCPUs (AMD EPYC, Intel Xeon).", "rough r²SCAN bands, with their saddles and descents, in our DFT code, 19 runs (170 atoms): 236 to 4,295 s each on 4 vCPUs (AMD EPYC, AMD EPYC 9755, Intel Xeon).", "r²SCAN saddle search and single point, in our DFT code (170 atoms): 590 s on 8 vCPUs (Intel Xeon).", "single points in HSE06, DD-PBE0, HISS, with the search for lower states, in our DFT code, 2 runs (170 atoms): 40 to 45 s each on one H100.", "HSE06 saddle search and single point, in our DFT code (170 atoms): 32 s on one H100.", "r²SCAN relaxation and single point, in our DFT code (170 atoms): 286 s on 8 vCPUs (AMD EPYC 9755).", "HSE06 relaxation and single point, in our DFT code (170 atoms): 26 s on one H100.", "the whole cell's rough r²SCAN force constants, by finite differences, in our DFT code, 4 runs (170 atoms): 210 to 224 s each on one H100.", "single points in r²SCAN, HSE06, DD-PBE0, HISS, with the search for lower states, in our DFT code, 3 runs (170 atoms): 41 to 51 s each on one H100."]}